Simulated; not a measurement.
{"series": "Adsorption of the hydrides of group 15 on bare bixbyite Y₂O₃(111)", "what_changes": "the element", "about": "These values are gathered from the members' own records, and the series may have further members that aren't given here. A pair of members is compared in the methods that have both. The methods disagree on it if two put it in opposite orders, each by more than any stated margin, and it's otherwise too close to tell if one is within that margin. Signs are counted likewise. A percentage is null where the mean size is within the margin. Agreement between methods doesn't show that they're right.", "quantities": [{"quantity": "adsorption energy, in eV", "methods_and_checks": ["Plane-wave PAW DFT, with one adsorbate in a periodic slab's cell. A learned potential proposed the poses, r²SCAN+rVV10 relaxed the best, and the other functionals took its lowest structure, which they relaxed again on metals and left as it was elsewhere, so another form may be lower in them. Each value is for the lowest structure found in which the adsorbate stays whole, counted from the clean slab and the free adsorbate, and is negative for binding. A member that reacted in every start, or in effect in its lowest structure, is missing. Reactions weren't searched for and no barrier was calculated, so a member with no remark on a lower product may be only metastable too. Members can also differ in their cell, as each one's coverage shows, and unlike surfaces in their slab's thickness and in how fully they're ended."], "members": [{"member": "NH3", "note": "0.5 per nm²; N bonded to the surface's Y at 2.56 Å, hydrogen-bonded", "r²SCAN+rVV10": -0.99, "rev-vdW-DF2": -0.91, "RPBE-D3": -0.84, "HSE06-D3": -0.99, "ωB97M-V": -1.0}, {"member": "PH3", "note": "0.5 per nm²; P bonded to the surface's Y at 3.08 Å; its class is unchecked against measurements", "r²SCAN+rVV10": -0.65, "rev-vdW-DF2": -0.57, "RPBE-D3": -0.57, "HSE06-D3": -0.74, "ωB97M-V": -0.64}, {"member": "AsH3", "note": "0.5 per nm²; As bonded to the surface's Y at 3.17 Å; the search also met a lower product of a reaction, at -1.89 eV in r²SCAN+rVV10; its class is unchecked against measurements", "r²SCAN+rVV10": -0.58, "rev-vdW-DF2": -0.48, "RPBE-D3": -0.52, "HSE06-D3": -0.7, "ωB97M-V": -0.59}], "agreement": {"margin": 0.05, "all methods": {"on_each_member's_sign": {"agree": 3, "disagree": 0}, "on_each_pair's_order": {"agree": 2, "disagree": 0, "too_close_to_tell": 1}}, "rev-vdW-DF2 against r²SCAN+rVV10": {"on_each_member's_sign": {"agree": 3, "disagree": 0}, "on_each_pair's_order": {"agree": 3, "disagree": 0}, "mean_difference": 0.0867, "mean_absolute_difference_as_percent_of_the_mean_size": 11.7, "mean_absolute_difference_in_changes_between_members_as_percent_of_their_mean_size": 4.9}, "RPBE-D3 against r²SCAN+rVV10": {"on_each_member's_sign": {"agree": 3, "disagree": 0}, "on_each_pair's_order": {"agree": 2, "disagree": 0, "too_close_to_tell": 1}, "mean_difference": 0.0967, "mean_absolute_difference_as_percent_of_the_mean_size": 13.1, "mean_absolute_difference_in_changes_between_members_as_percent_of_their_mean_size": 22.0}, "HSE06-D3 against r²SCAN+rVV10": {"on_each_member's_sign": {"agree": 3, "disagree": 0}, "on_each_pair's_order": {"agree": 2, "disagree": 0, "too_close_to_tell": 1}, "mean_difference": -0.07, "mean_absolute_difference_as_percent_of_the_mean_size": 9.5, "mean_absolute_difference_in_changes_between_members_as_percent_of_their_mean_size": 29.3}, "ωB97M-V against r²SCAN+rVV10": {"on_each_member's_sign": {"agree": 3, "disagree": 0}, "on_each_pair's_order": {"agree": 2, "disagree": 0, "too_close_to_tell": 1}, "mean_difference": -0.00333, "mean_absolute_difference_as_percent_of_the_mean_size": 1.4, "mean_absolute_difference_in_changes_between_members_as_percent_of_their_mean_size": 4.9}}}]}